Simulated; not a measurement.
{"material": "Pmc2₁ ScAlN₂(110) [wurtzite (10-10)] on P2₁2₁2₁ Rb₂Se₅(001)", "family": "junctions of semiconductors and insulators", "design": {"substrate": "Rb2Se5", "film": "ScAlN2", "fit": 1}, "method": "Our DFT code. r²SCAN+rVV10 with PAW at 480 eV and a dipole correction, on two stoichiometric slabs that meet at one interface, in vacuum. A metal's slab is about 12 Å thick, and another's about 18 to 22 Å, or less in the densest crystals. The learned potential PET-MAD, with D3, thins the strained film, relaxes each slab's far face, and searches the placings of a few stored endings. It moves a magnetic metal, and some other magnets, only as a whole, and those thin as a usual metal does. For up to three pairs of endings, DFT then relaxes up to 6 Å on each side of the interface, with the rest of the film rigid, and the same atoms of each slab alone. The values are those of the pair with the highest work of separation less the cost of its two cuts, which is the potential's less what the bare slabs gain in DFT. Band edges are the unstrained bulk crystals' in HSE06, plus spin–orbit shifts from r²SCAN in VASP where an element is as heavy as Cu (in a magnet, only with Se, Br, Te or I). They are lined up by the atoms' potentials in each slab's middle, and followed to the interface along any field there. Where a metal's carriers enter r²SCAN's own bands, they are read just behind the relaxed atoms. The crystals were relaxed once beforehand in VASP's r²SCAN+rVV10, and PET-MAD ranked their faces.", "check_against_measurements": {"summary": "The valence offsets were compared with published measurements on 103 pairs, whatever face was measured, and the conduction offsets on 40, many of them derived from measured gaps. They were 0.91 and 0.93 eV off (root mean square). Half of the valence offsets were within 0.38 eV, but 19 missed by over 1 eV, and the worst by 3.9 eV. Sorted afterwards, those with a face that is said to be made neutral by a partly filled plane, or with a warning of a field, did no better than predicting no change, and those with a gap of over 6 eV were about 1.2 eV off. The work and the dipole are unchecked. About a fifth of the library was added after this comparison: most of its magnets, ordered alloys and semimetals, every crystal of over 24 atoms, and those with Pr, Nd or a noble gas.", "properties": {"valence offset": {"bar": "missed, with a mean error in a change of 0.92 eV, against a bar of 0.35 and 1.76 for predicting no change", "least_change_taken_as_resolved": "0.95 eV"}, "conduction offset": {"bar": "missed, with a mean error in a change of 0.70 eV, against a bar of 0.35 and 1.42 for predicting no change", "least_change_taken_as_resolved": "0.95 eV"}}}, "no_result": "The band edges of bulk Rb₂Se₅ couldn't be calculated, so no DFT was run on the interface. The electrons did not reach self-consistency.", "run_times": ["r²SCAN+rVV10 potentials and edges of a bulk crystal in our DFT code, 2 runs (8 to 28 atoms): 4 to 22 s each on 16 vCPUs (AMD EPYC).", "HSE06 band edges of a bulk crystal in our DFT code (28 atoms): 33 s on 60 vCPUs (AMD EPYC).", "a step, with no result: 577 s on 16 vCPUs (AMD EPYC).", "HSE06 band edges of a bulk crystal in our DFT code (8 atoms): 5 s on 16 vCPUs (AMD EPYC).", "structure search with the learned potential PET-MAD and D3 (252 atoms): 654 s on 16 vCPUs (AMD EPYC)."]}